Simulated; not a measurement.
{"material": "Fm-3m BaO(100) on I2₁3 Hg₃S₂Cl₂(100)", "family": "junctions of semiconductors and insulators", "design": {"substrate": "Hg3S2Cl2", "film": "BaO", "fit": 1}, "method": "One abrupt interface between two stoichiometric slabs in vacuum, at 0 K, with the film strained to the substrate. Indices are on the axes of each space group's standard setting. Each crystal was relaxed beforehand in r²SCAN+rVV10 in VASP. The learned potential PET-MAD ranked its faces and endings, and with D3 chose the arrangement, and but for magnetic metals and some other magnets set the film's thinning and inner displacements and each slab's far face, which DFT holds as they are. r²SCAN+rVV10 in our DFT code (PAW, 480 eV, dipole correction) relaxed up to 6 Å on each side of the interface, and the same atoms of each slab alone, for up to three pairs of endings. The values are those of the pair with the highest work of separation less the cost of its two cuts, which is the potential's less what the bare slabs gain in DFT. Band edges are those of the unstrained bulk crystals in HSE06, plus any spin–orbit shift from r²SCAN in VASP, lined up by the atoms' potentials in each slab's middle, and followed to the interface along any field there.", "check_against_measurements": {"summary": "The valence offsets were compared with published measurements on 103 pairs, whatever face was measured, and the conduction offsets on 40, many of them derived from measured gaps. They were 0.91 and 0.93 eV off (root mean square). Half of the valence offsets were within 0.38 eV, but 19 missed by over 1 eV, and the worst by 3.9 eV. Sorted afterwards, those with a face that is said to be made neutral by a partly filled plane, or with a warning of a field, did no better than predicting no change, and those with a gap of over 6 eV were about 1.2 eV off. The work and the dipole are unchecked. About a fifth of the library was added after this comparison: most of its magnets, ordered alloys and semimetals, every crystal of over 24 atoms, and those with Pr, Nd or a noble gas.", "properties": {"valence offset": {"bar": "missed, with a mean error in a change of 0.92 eV, against a bar of 0.35 and 1.76 for predicting no change", "least_change_taken_as_resolved": "0.95 eV"}, "conduction offset": {"bar": "missed, with a mean error in a change of 0.70 eV, against a bar of 0.35 and 1.42 for predicting no change", "least_change_taken_as_resolved": "0.95 eV"}}}, "known_limit": "Our DFT code often warns that a k-mesh, which is shifted off Γ, lacks the crystal's symmetry. For 107 bulk crystals with that warning, the HSE06 gaps were within 0.1 eV of VASP's. Its effect on the slabs is untested.", "warnings": ["Nothing tests how far the two crystals would react in time, or whether this interface could be grown. Other faces, endings or oxygen contents can give very different values."], "caution": "Some of these results are doubtful; see the notes after them.", "substrate": {"formula": "Hg3S2Cl2", "space_group": "I2_13", "lattice_lengths_A": [8.973, 8.973, 8.973], "face": "(100)", "cells_in_the_ending": 1, "outer_planes_before_relaxing": "Hg₂Cl₄, Hg at 1.9 Å, Hg₂S₂ at 2.3 Å, S₂ at 2.5 Å", "on_the_relaxed_bare_face": "each element's outermost atom lies at a depth of 0.0 Å for Cl, 0.8 Å for Hg and 2.4 Å for S", "hse06_gap_eV": 3.08, "r2scan_rvv10_gap_without_spin_orbit_coupling_eV": 2.38, "spin_orbit_coupling_included": true, "bare_ionisation_energy_eV": 7.72, "bare_electron_affinity_eV": 4.64}, "film": {"formula": "BaO", "space_group": "Fm-3m", "lattice_lengths_A": [5.516, 5.516, 5.516], "face": "(100)", "cells_in_the_ending": 1, "outer_planes_before_relaxing": "BaO, BaO at 2.8 Å", "on_the_relaxed_bare_face": "each element's outermost atom lies at a depth of 0.0 Å for Ba and 0.1 Å for O", "note": "The lattice lengths are the unstrained crystal's, and the bare levels the strained film's.", "hse06_gap_eV": 3.23, "r2scan_rvv10_gap_without_spin_orbit_coupling_eV": 2.27, "spin_orbit_coupling_included": true, "bare_ionisation_energy_eV": 4.29, "bare_electron_affinity_eV": 1.06}, "fit": "5 cells of BaO(100) on 1 of Hg₃S₂Cl₂(100), with [031] along [001], in 80.5 Å² and 140 atoms; the film is strained by +2.9% and +2.9% in the plane and −1.5% along its normal", "values": {"valence_offset_eV": 0.74, "conduction_offset_eV": 0.89, "work_of_separation_J_per_m2": 0.98, "shortest_distance_across_A": 2.06, "interface_dipole_eV": -2.69, "alignment": "staggered (type II), with the lower conduction edge in Hg₃S₂Cl₂ and the higher valence edge in BaO"}, "standard_errors": {}, "definitions": {"valence_offset_eV": "The film's valence edge less the substrate's.", "conduction_offset_eV": "The film's conduction edge less the substrate's.", "work_of_separation_J_per_m2": "The energy to part the interface into two relaxed slabs, with the film still strained.", "shortest_distance_across_A": "The shortest distance between an atom of the substrate and one of the film.", "interface_dipole_eV": "How far joining raises the film's levels against the substrate's, from where a common vacuum level puts them."}, "search": ["the learned potential PET-MAD, with D3's dispersion, relaxed 32 placings of 2 pairs of endings, and has a work of separation of 1.03 J/m² for this one", "Hg₃S₂Cl₂ ends, before relaxing and in one cell of its face, in Hg₂Cl₄, Hg at 1.9 Å, Hg₂S₂ at 2.3 Å, S₂ at 2.5 Å", "BaO ends, before relaxing and in one cell of its face, in BaO, BaO at 2.8 Å"], "other_endings": ["in the same DFT with Hg₃S₂Cl₂ ending in Hg, Hg₂S₂ at 0.4 Å, S₂ at 0.6 Å, Hg at 1.0 Å, which ranks 0.43 J/m² behind: valence offset +0.83 eV, conduction offset +0.99 eV, dipole −1.79 eV and work of separation 0.55 J/m², with a bare ionisation energy of 6.91 eV for Hg₃S₂Cl₂ and O–Hg nearest across (its joined cell's furthest atom, of Hg, moved 0.52 Å)"], "bonding": "shortest distance across 2.06 Å (O–Hg, the film's atom first); contacts within 1.17 times their covalent radii and 0.7 Å of both atoms' shortest: O–Hg 2.5 per nm² at 2.06–2.07 Å, Ba–Cl 8.7 per nm² at 3.01–3.68 Å", "structure": {"cell_A": [[8.973, 0.0, 0.0], [0.0, 8.973, 0.0], [0.0, 0.0, 53.76]], "symbols": "Hg S S Hg Hg S S Hg Cl Cl Hg Hg Cl Cl Hg S S Hg Hg S S Hg Cl Cl Hg Hg Cl Cl Hg S S Hg Hg S S Hg Cl Cl Hg Hg Cl Cl Hg S S Hg Hg S S Hg Cl Cl Hg Hg Cl Cl Hg S S Hg Hg S S Hg Cl Cl Hg Hg Cl Cl Ba O Ba O Ba O Ba O Ba O Ba O Ba O Ba O Ba O Ba O Ba O Ba O Ba O Ba O Ba O Ba O Ba O Ba O Ba O Ba O Ba O Ba O Ba O Ba O Ba O Ba O Ba O Ba O Ba O Ba O Ba O Ba O Ba O Ba O Ba O", "substrate_atoms": 70, "positions_from_the_learned_potential_A": [[2.24, 4.48, 7.28], [8.83, 4.58, 7.25], [4.63, 4.39, 7.25], [8.64, 2.16, 7.44], [4.82, 6.82, 7.44], [8.87, 8.82, 7.29], [4.59, 0.16, 7.31], [2.25, 0.0, 7.41], [2.14, 2.44, 9.47], [2.34, 6.53, 9.47], [8.89, 5.02, 9.68], [4.58, 3.96, 9.68], [6.61, 6.59, 9.75], [6.85, 2.38, 9.74], [6.73, 8.97, 11.41], [4.33, 0.16, 11.74], [0.16, 8.81, 11.74], [4.0, 6.73, 11.9], [0.48, 2.24, 11.9], [4.33, 4.33, 12.06], [0.16, 4.65, 12.06], [6.73, 4.49, 12.38], [6.62, 6.84, 14.04], [6.84, 2.14, 14.04], [4.49, 0.48, 14.14], [0.0, 8.49, 14.14], [2.14, 2.14, 14.25], [2.35, 6.84, 14.25], [2.24, 4.49, 15.9], [8.81, 4.65, 16.23], [4.65, 4.33, 16.23], [8.49, 2.24, 16.39], [4.97, 6.73, 16.39], [8.81, 8.81, 16.54], [4.65, 0.16, 16.54], [2.24, 0.0, 16.87], [2.14, 2.35, 18.52], [2.35, 6.62, 18.52], [0.0, 4.97, 18.63], [4.49, 4.0, 18.63], [6.62, 6.62, 18.73], [6.84, 2.35, 18.73], [6.73, 0.0, 20.39], [4.33, 0.16, 20.71], [0.16, 8.81, 20.71], [4.0, 6.73, 20.87], [0.48, 2.24, 20.87], [4.33, 4.33, 21.03], [0.16, 4.65, 21.03], [6.73, 4.49, 21.36], [6.62, 6.81, 23.07], [6.86, 2.16, 23.1], [4.49, 0.54, 23.08], [0.02, 8.44, 23.08], [2.11, 2.24, 23.38], [2.35, 6.69, 23.36], [2.2, 4.48, 25.3], [8.75, 4.6, 25.57], [4.63, 4.35, 25.5], [8.47, 2.2, 25.43], [4.96, 6.72, 25.33], [8.87, 8.78, 25.48], [4.63, 0.15, 25.45], [2.26, 8.97, 25.63], [2.34, 2.21, 27.66], [2.22, 6.51, 27.74], [8.56, 5.07, 27.94], [4.79, 4.05, 27.88], [6.77, 7.13, 27.54], [6.6, 1.92, 27.56], [4.03, 0.99, 46.51], [1.34, 1.87, 46.4], [1.35, 1.89, 43.84], [4.02, 0.99, 43.9], [4.04, 0.99, 41.11], [1.34, 1.89, 41.11], [1.34, 1.89, 38.4], [4.04, 0.99, 38.4], [4.04, 0.99, 35.68], [1.34, 1.89, 35.68], [1.47, 1.8, 33.0], [4.05, 1.2, 33.04], [2.11, 4.28, 30.17], [1.05, 1.87, 30.56], [5.83, 6.37, 46.51], [3.13, 7.26, 46.4], [3.14, 7.28, 43.84], [5.81, 6.38, 43.9], [5.83, 6.38, 41.11], [3.14, 7.27, 41.11], [3.14, 7.27, 38.4], [5.83, 6.38, 38.4], [5.83, 6.38, 35.68], [3.14, 7.27, 35.68], [3.05, 7.25, 32.96], [5.91, 6.34, 32.93], [4.21, 0.95, 29.97], [3.17, 7.75, 30.55], [0.44, 8.17, 46.51], [6.72, 0.08, 46.4], [6.73, 0.1, 43.84], [0.43, 8.17, 43.9], [0.45, 8.17, 41.11], [6.73, 0.1, 41.11], [6.73, 0.1, 38.4], [0.45, 8.17, 38.4], [0.45, 8.17, 35.68], [6.73, 0.1, 35.68], [6.8, 0.07, 33.01], [0.46, 8.06, 32.99], [7.62, 2.56, 30.33], [6.53, 0.14, 30.57], [2.24, 4.58, 46.51], [8.51, 5.46, 46.4], [8.53, 5.48, 43.84], [2.22, 4.58, 43.9], [2.24, 4.58, 41.11], [8.52, 5.48, 41.11], [8.52, 5.48, 38.4], [2.24, 4.58, 38.4], [2.24, 4.58, 35.68], [8.52, 5.48, 35.68], [8.5, 5.48, 32.88], [2.24, 4.58, 32.85], [0.71, 8.35, 29.91], [8.52, 5.28, 30.02], [7.62, 2.78, 46.51], [4.92, 3.67, 46.4], [4.94, 3.69, 43.84], [7.61, 2.79, 43.9], [7.63, 2.79, 41.11], [4.93, 3.69, 41.11], [4.93, 3.69, 38.4], [7.63, 2.79, 38.4], [7.63, 2.79, 35.68], [4.93, 3.69, 35.68], [4.95, 3.67, 32.96], [7.51, 2.89, 33.0], [5.64, 6.61, 30.28], [4.8, 3.93, 29.96]], "relaxed_positions_A": [[2.24, 4.48, 7.28], [8.83, 4.58, 7.25], [4.63, 4.39, 7.25], [8.64, 2.16, 7.44], [4.82, 6.82, 7.44], [8.87, 8.82, 7.29], [4.59, 0.16, 7.31], [2.25, 0.0, 7.41], [2.14, 2.44, 9.47], [2.34, 6.53, 9.47], [8.89, 5.02, 9.68], [4.58, 3.96, 9.68], [6.61, 6.59, 9.75], [6.85, 2.38, 9.74], [6.73, 8.97, 11.41], [4.33, 0.16, 11.74], [0.16, 8.81, 11.74], [4.0, 6.73, 11.9], [0.48, 2.24, 11.9], [4.33, 4.33, 12.06], [0.16, 4.65, 12.06], [6.73, 4.49, 12.38], [6.62, 6.84, 14.04], [6.84, 2.14, 14.04], [4.49, 0.48, 14.14], [0.0, 8.49, 14.14], [2.14, 2.14, 14.25], [2.35, 6.84, 14.25], [2.24, 4.49, 15.9], [8.81, 4.65, 16.23], [4.65, 4.33, 16.23], [8.49, 2.24, 16.39], [4.97, 6.73, 16.39], [8.81, 8.81, 16.54], [4.65, 0.16, 16.54], [2.24, 0.0, 16.87], [2.14, 2.35, 18.52], [2.35, 6.62, 18.52], [0.0, 4.97, 18.63], [4.49, 4.0, 18.63], [6.62, 6.62, 18.73], [6.84, 2.35, 18.73], [6.73, 0.0, 20.39], [4.33, 0.16, 20.71], [0.16, 8.81, 20.71], [4.0, 6.73, 20.87], [0.48, 2.24, 20.87], [4.33, 4.33, 21.03], [0.16, 4.65, 21.03], [6.73, 4.49, 21.36], [6.62, 6.82, 23.03], [6.86, 2.15, 23.05], [4.47, 0.53, 23.08], [0.03, 8.47, 23.09], [2.11, 2.23, 23.29], [2.35, 6.73, 23.28], [2.21, 4.49, 25.34], [8.77, 4.6, 25.54], [4.62, 4.35, 25.49], [8.48, 2.21, 25.43], [4.94, 6.73, 25.32], [8.86, 8.78, 25.47], [4.63, 0.16, 25.45], [2.26, 8.97, 25.65], [2.36, 2.24, 27.6], [2.2, 6.56, 27.66], [8.57, 5.07, 27.9], [4.8, 4.06, 27.87], [6.75, 7.08, 27.47], [6.63, 1.96, 27.5], [4.02, 0.99, 46.47], [1.33, 1.87, 46.36], [1.34, 1.89, 43.8], [4.01, 0.99, 43.86], [4.03, 0.99, 41.07], [1.34, 1.89, 41.07], [1.34, 1.89, 38.36], [4.03, 0.99, 38.36], [4.03, 0.99, 35.64], [1.34, 1.89, 35.64], [1.45, 1.8, 32.97], [4.07, 1.18, 32.92], [2.11, 4.31, 30.15], [1.07, 1.88, 30.53], [5.82, 6.37, 46.47], [3.12, 7.26, 46.36], [3.13, 7.28, 43.8], [5.8, 6.37, 43.86], [5.82, 6.38, 41.07], [3.13, 7.27, 41.07], [3.13, 7.27, 38.36], [5.82, 6.38, 38.36], [5.82, 6.38, 35.64], [3.13, 7.27, 35.64], [3.07, 7.23, 32.94], [5.9, 6.34, 32.9], [4.17, 0.97, 30.04], [3.2, 7.7, 30.52], [0.43, 8.17, 46.47], [6.71, 0.08, 46.36], [6.72, 0.1, 43.8], [0.42, 8.17, 43.86], [0.44, 8.17, 41.07], [6.72, 0.1, 41.07], [6.72, 0.1, 38.36], [0.44, 8.17, 38.36], [0.44, 8.17, 35.64], [6.72, 0.1, 35.64], [6.76, 0.08, 32.98], [0.47, 8.07, 32.85], [7.62, 2.56, 30.3], [6.56, 0.13, 30.53], [2.23, 4.58, 46.47], [8.51, 5.46, 46.36], [8.52, 5.48, 43.8], [2.21, 4.58, 43.86], [2.23, 4.58, 41.07], [8.51, 5.48, 41.07], [8.51, 5.48, 38.36], [2.23, 4.58, 38.36], [2.23, 4.58, 35.64], [8.51, 5.48, 35.64], [8.49, 5.47, 32.87], [2.22, 4.57, 32.8], [0.67, 8.3, 30.01], [8.54, 5.28, 29.96], [7.61, 2.78, 46.47], [4.92, 3.67, 46.36], [4.93, 3.69, 43.8], [7.6, 2.79, 43.86], [7.62, 2.79, 41.07], [4.92, 3.68, 41.07], [4.92, 3.68, 38.36], [7.62, 2.79, 38.36], [7.62, 2.79, 35.64], [4.92, 3.68, 35.64], [4.94, 3.69, 32.93], [7.51, 2.89, 32.94], [5.65, 6.63, 30.24], [4.81, 3.93, 29.93]], "largest_force_eV_per_A": 0.022}, "notes_on_the_results": {"warnings": ["Alone, the slab of Hg₃S₂Cl₂ has rearranged, moving an atom of Hg by 1.4 Å. Its bare levels are that slab's, and the work is measured against it."]}, "run_times": ["structure search with the learned potential PET-MAD and D3 (140 atoms): 207 s on 16 vCPUs (AMD EPYC).", "r²SCAN+rVV10 potentials and edges of a bulk crystal in our DFT code, 2 runs (2 to 14 atoms): 4 to 8 s each on 16 vCPUs (AMD EPYC).", "HSE06 band edges of a bulk crystal in our DFT code, 2 runs (2 to 14 atoms): 5 to 32 s each on 16 vCPUs (AMD EPYC).", "r²SCAN+rVV10 relaxation of a slab in our DFT code, 5 runs (70 to 140 atoms): 61 to 606 s each on 16 vCPUs (AMD EPYC, Intel Xeon).", "r²SCAN+rVV10 single point of a slab in our DFT code, 5 runs (70 to 140 atoms): 93 to 1,046 s each on 16 vCPUs (Intel Xeon)."]}